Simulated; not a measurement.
{"property": "ideal tensile strength", "host": "AlN", "host_structure": "zinc-blende", "load": "tension along [1 1 1]", "series": ["Ideal strengths of zinc-blende AlN", "The ideal strength of zinc-blende crystals in tension along [1 1 1]"], "definition": "The crystal is stretched along [1 1 1], which is z, with its atoms and the other five stresses relaxed. The x axis is along [1 -1 0]. The ideal strength is the first peak of the true stress against the engineering strain, along a path that keeps the cell's periodicity and the symmetry that the load leaves. It is an upper bound for a crystal with no defects, and real ones usually fail far below it.", "method": "r²SCAN, PBEsol and RPBE each relaxed the crystal and followed its own path, in VASP 6.6.1 (a patched build), in a cell of 2 atoms with 13,824 k-points and Gaussian smearing of 0.1 eV. All values are from plane waves to 600 eV and the PAW datasets Al and N_GW_new. Stresses were corrected for the basis's Pulay stress. An optimiser of ours relaxed whatever the load's symmetry leaves free, until what was left should change the stress by about 1% or 0.02 GPa, though a point, even the peak, can be some 6% high where the crystal is about to give way. The highest point was then nudged, within that symmetry, and relaxed again more tightly. A fall of under 2% or 0.03 GPa isn't counted as a peak. The peak is the highest calculated point, so its strain can be off by half a step, and its stress can be about 2% low. HSE06 is a single point at r²SCAN's peak, on 343 k-points. Its stress is the slope of its energy along that path, with r²SCAN's change to the finer mesh added, so it only estimates its own peak. The runs had no spin. r²SCAN's path was tested near its highest stress, and further back if it was unstable there. The test took the phonons by finite displacements (Phonopy), at the 16 wavevectors of a supercell of 32 atoms with 108 k-points, and long waves in every direction from the elastic constants under that stress. It misses instabilities at other wavevectors, and any that has healed by that strain. Wavevectors are in the conventional cell's reciprocal vectors. Gaps are those on the k-mesh. There is no spin–orbit coupling, zero-point motion or temperature.", "known_errors": "On the cases calculated so far, the main method missed its check against published measurements, most of them taken from abstracts or at second hand: the limit in tension should be at least the strength of the best whiskers, nanowires and sheets, and was 2.4 times that at the median of 31 axes. But it was over 10% below in 5, mostly fcc metals along [1 1 0], whose measurements are themselves doubtful. Over all, the order was right in 84% of the pairs whose measurements differ by over 30%. In a sample of cases, a finer k-mesh with less smearing moved most peaks by under 1%, but several metals' by up to 7%. Where a curve pauses, the mesh can also decide whether that pause counts as the first peak, and so change the value severalfold. Single points in a second code, our DFT code, on the same structures gave most peak stresses within 2%, and all over 1 GPa within 6%. Where PBEsol's peak was estimated in the same way as HSE06's, as a test, it missed that functional's own by 1% at the median, but by over 10% in a few cases.", "peak_stress_GPa": {"r2SCAN": 43.2, "PBEsol": 41.6, "RPBE": 36.0, "HSE06": 43.0}, "agreement": "The methods span 7.2 GPa, or 18% of their mean size.", "strain_at_the_peak_percent": {"r2SCAN": 15.0, "PBEsol": 15.0, "RPBE": 13.8}, "how_the_path_ends": {"r2SCAN, PBEsol and RPBE": "The stress passes through a smooth peak."}, "earlier_instability": "In r²SCAN no tested phonon or long wave is clearly unstable at a strain of 12.5%, where the stress is 98% of its highest.", "peak_stress_over_modulus_under_this_load_r2SCAN": 0.095, "unstrained_crystal": {"space_group": "F-43m (216)", "conventional_cell_to_which_the_indices_refer": {"r2SCAN": {"a_ang": 4.367}, "PBEsol": {"a_ang": 4.379}, "RPBE": {"a_ang": 4.426}}, "modulus_under_this_load_from_the_elastic_constants_r2SCAN_GPa": 454, "the_same_from_a_parabola_through_the_path's_first_three_points_r2SCAN_GPa": 456, "structure_r2SCAN": {"cell_ang": [[-1.544, -0.891, 2.521], [1.544, -0.891, 2.521], [0.0, 1.783, 2.521]], "atoms_ang": ["Al 0.000 0.000 0.000", "N 0.000 0.000 1.891"]}}, "path_r2SCAN": {"columns": ["strain_percent", "stress_GPa", "energy_meV_per_atom", "volume_change_percent", "strain_along_x_percent", "strain_along_y_percent", "the_Al–N_bond_that_stretches_most_ang", "gap_eV"], "rows": ["0.0 | -0.03 | 0.0 | 0.0 | 0.0 | 0.0 | 1.891 | 3.93", "1.0 | 4.48 | 1.4 | 0.7 | -0.1 | -0.1 | 1.903 | 3.89", "2.5 | 11.0 | 8.9 | 1.9 | -0.3 | -0.3 | 1.922 | 3.82", "5.0 | 21.3 | 35.0 | 3.8 | -0.6 | -0.6 | 1.958 | 3.7", "7.5 | 30.2 | 76.5 | 5.9 | -0.7 | -0.7 | 2.002 | 3.58", "10.0 | 37.4 | 130.8 | 8.1 | -0.9 | -0.9 | 2.056 | 3.48", "12.5 | 42.1 | 194.5 | 10.5 | -0.9 | -0.9 | 2.124 | 3.22", "15.0 | 43.2 | 262.9 | 13.1 | -0.8 | -0.8 | 2.213 | 2.94", "16.2 | 42.4 | 297.1 | 14.4 | -0.8 | -0.8 | 2.263 | 2.83", "17.5 | 40.7 | 330.2 | 15.8 | -0.7 | -0.7 | 2.319 | 2.75"]}, "tests_of_stability_r2SCAN": {"columns": ["strain_percent", "lowest_phonon", "stiffness_of_the_softest_long_wave_GPa"], "rows": ["12.5 | 6.94 THz at q = (0, 0.5, -0.5) | 50.0"]}, "path_PBEsol_strain_percent_and_stress_GPa": "0.0 0.0; 1.0 4.14; 2.5 10.2; 5.0 19.7; 7.5 28.2; 10.0 35.2; 12.5 39.9; 15.0 41.6; 16.2 41.2; 17.5 40.0", "path_RPBE_strain_percent_and_stress_GPa": "0.0 0.0; 1.0 3.96; 2.5 9.72; 5.0 18.6; 7.5 26.3; 10.0 32.2; 12.5 35.7; 13.8 36.0; 15.0 35.9; 15.6 35.1; 16.2 34.3; 17.5 32.2", "at_the_highest_stress_r2SCAN": {"space_group": "R3m (160)", "stresses_xx_yy_zz_yz_xz_xy_GPa_tension_positive": [0.06, 0.06, 43.2, 0.0, 0.0, 0.0], "bonds_in_the_cell_with_their_lengths_unstrained_and_here_ang": ["1 Al–N: 1.89 to 2.21", "3 Al–N: 1.89 to 1.90"], "structure": {"cell_ang": [[-1.531, -0.884, 2.899], [1.531, -0.884, 2.899], [0.0, 1.768, 2.899]], "atoms_ang": ["Al 0.000 0.000 -0.019", "N 0.000 0.000 2.194"]}}, "gaps_there_on_HSE06's_mesh_eV": {"HSE06": 3.59, "r2SCAN": 2.94}, "run_times": ["r²SCAN relaxation of the crystal, in VASP (2 atoms): 130 s on 16 vCPUs (AMD EPYC).", "r²SCAN relaxations along the path, in VASP (2 atoms): 785 s on 16 vCPUs (Intel Xeon).", "HSE06 single point at the peak, in VASP (2 atoms): 100 s on 32 vCPUs (Intel Xeon).", "r²SCAN single point at the peak, in VASP (2 atoms): 11 s on 16 vCPUs (Intel Xeon).", "r²SCAN phonons and stiffness of the unstrained crystal, in VASP (32 atoms): 1,236 s on 32 vCPUs (AMD EPYC).", "r²SCAN phonons and stiffness of the strained crystal, in VASP (32 atoms): 1,839 s on 32 vCPUs (AMD EPYC).", "PBEsol relaxation of the crystal, in VASP (2 atoms): 18 s on 16 vCPUs (AMD EPYC).", "PBEsol relaxations along the path, in VASP (2 atoms): 326 s on 16 vCPUs (AMD EPYC).", "RPBE relaxation of the crystal, in VASP (2 atoms): 22 s on 16 vCPUs (AMD EPYC).", "RPBE relaxations along the path, in VASP (2 atoms): 425 s on 16 vCPUs (AMD EPYC)."]}